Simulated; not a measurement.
{"formula": "YMg5Pd", "space_group": "Cmcm", "property": "plasma frequency and Fermi velocity", "method": {"name": "r²SCAN", "program": "The DFT code and BoltzTraP2 26.3.1", "known_error": "In our tests on 28 metals, its plasma frequencies missed the measured ones by 13% in the median and were mostly too high, most of all in the magnets Fe and FeSn, at 1.7 and 2.6 times the measured."}, "notes": ["BoltzTraP2 interpolated the bands from 2112 irreducible k-points. The sums over the Fermi surface are at 300 K, without spin–orbit coupling. The plasma frequency is Drude's, unscreened. All electrons are taken to have one mean free path λ, which isn't calculated. Correlations that make electrons heavier are left out."], "values": {"plasma_frequency_eV": 4.19, "rms_fermi_velocity_1e5_m_per_s": 6.38, "resistivity_times_mean_free_path_1e-16_ohm_m2": 18.9, "lowest_plasma_frequency_eV": 3.19, "highest_plasma_frequency_eV": 5.56, "resistivity_times_mean_free_path_along_best_axis_1e-16_ohm_m2": 11.2, "resistivity_times_mean_free_path_along_worst_axis_1e-16_ohm_m2": 30.1}, "structure": {"cell": {"a": 4.49, "b": 10.053, "c": 13.694}, "sites": [["Y", "4c", 0, 0.1142, 0.25], ["Mg", "4a", 0, 0, 0], ["Mg", "8f", 0, 0.2935, 0.5747], ["Mg", "8f", 0, 0.4068, 0.14], ["Pd", "4c", 0, 0.8283, 0.25]], "relaxed_in": "r²SCAN", "starting_structure": "a guess, made by putting other elements into another crystal's structure, and relaxing or resizing it with learned potentials"}, "ground_state": {"method": "r²SCAN", "program": "dft", "energy_above_hull_meV_per_atom": 0, "magnetic_order": "none"}, "notes_on_the_results": {"notes": ["The plasma frequency is 5.56 eV along a, 3.39 along c and 3.19 along b, with a root mean square of 4.19. On their own k-mesh, these sums have 0.36 states per eV and atom at the Fermi level.", "The resistivity times λ is 11.2 × 10⁻¹⁶ Ω m² along a, 27.7 along c and 30.1 along b, with a harmonic mean of 18.9."]}, "run_times": {"this_property": ["r²SCAN single point with band energies, 10 runs (14 atoms, 160 k-points): from 9 s (bands at 60 k-points) to 45 s (bands at 840 k-points) on 16 vCPUs, summing to 4.6 min.", "BoltzTraP2, band interpolation and Boltzmann transport, 5 runs (14 atoms): from 4 s (10 bands, 60 irreducible k-points) to 33 s (11 bands, 2,112 irreducible k-points) on 4 vCPUs (AMD EPYC), summing to 60 s.", "Together these used 78 vCPU-minutes."]}}